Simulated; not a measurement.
{"property": "local vibrational modes of a defect", "host": "α-quartz SiO₂", "formula": "SiO2", "defect": "B on a site of Si paired with C on a site of O", "symbol": "B_Si–C_O", "charge": "+1", "space_group_of_the_host": "P3_221", "series": ["Local modes of C on a site of O paired with another defect, in α-quartz SiO₂", "Local modes of B_Si–C_O in α-quartz SiO₂, by charge", "Local modes of B_Si–C_O(+1) across hosts"], "method": "Every value is calculated by DFT, and not measured, in the plane-wave PAW program VASP 6.6.1, and is in the meta-GGA r²SCAN unless it's under another method's name. The cell has 72 sites, on the lattice of r²SCAN in our DFT code, with one mean-value k-point, a cutoff of 500 eV and the PAW files B_GW, C_GW_new, O_GW_new and Si. Its charge has a uniform background, and its forces no correction for that. Each run began with a rough one in PBEsol, from neutral atoms, whose mismatch in charge can set off a BRMIX warning there. The form and spin that it starts from were the lowest at this charge in HSE06, in a search of many sites, shapes and spins in our DFT code, on an earlier build, in which this charge is stable for some Fermi levels. That leaves out states whose carrier spreads into the host's bands. Such a search misses a lower form in about 4% of cases. r²SCAN relaxed that start, and moved each light atom (B#2 and C#1) by ±0.02 Å along three axes. The other force constants began as the perfect supercell's in r²SCAN, with guessed springs for new bonds. Those that a local mode needs were then calculated, by further moves along it, until at least 95% of it lay along calculated moves. That analysis is by our own code. To compare methods, the screened hybrid HSE06 and the GGAs PBEsol and RPBE were each set to relax the defect in that cell, and to move it there along the highest of those modes, up to three (only the highest of a degenerate set), allowing for a small change in their shape. All keep that one lattice. Each method's own would change its values. There is no dispersion term, spin–orbit coupling, temperature or zero-point expansion of the lattice.", "lab_check": "For modes of heavier atoms, r²SCAN passed a check against 45 measured lines in semiconductors, with none in an oxide. It found no mode for one. Its harmonic values of the rest were 2.0% off on average and 9% at worst, and its changes between defects in one host were 8% off, with the right sign in 269 of the 270 that were over 3%. HSE06 was about 2% off, and PBEsol and RPBE 3 to 4% too low. Over both H and heavier atoms, 45 isotope shifts were 4.6% off. Most of the measured lines were read in abstracts, reviews and tables, and no mode in a gap of the host's bands was among them.", "known_error": "In 95 defects in oxides, nitrides and other crystals with wide gaps, a cell of about twice this size changed local modes by 0.5% on average and 2.6% at most, but for one that relaxed otherwise. A 2×2×2 k-mesh changed those of about 120 defects by 0.2% on average and 3% at most. Harder PAW files at 950 eV changed 115 defects' modes by 0.5% on average and 7% at most. Moving every atom changed three defects' by at most 0.2%. A mode near a band's edge can count as local in one cell and not in another, and one can be missed if it's weakly localised, above all in a gap, or if it lies mostly on a displaced neighbour. Under 1,000 cm⁻¹ HSE06's values, which come from its forces, are now and then rough. ", "definitions": "A local mode here lies outside the perfect crystal's phonon bands (over 1% above their top, or in a gap and 2.5% clear of them), and has at least 30% of its kinetic energy on the light atoms and their neighbours. The defect's other atoms may have modes of their own, which are given apart, and only where they were calculated and lie over 2% above the bands. The point group is that of the atoms within about 3 Å of the defect, to 0.05 Å. Modes that it makes degenerate are given as one, at their mean, since the cell's shape and its k-points can split them, and can lower the point group too. Wavenumbers are harmonic unless they're called anharmonic, and are for each element's commonest isotope. Whether a mode shows in infrared absorption or Raman scattering isn't calculated. A light atom's force constants and own wavenumbers are with every other atom held, along its three principal axes, and aren't lines of a spectrum. Its quartiles are those of the wavenumbers among which its kinetic energy along that axis is shared once all atoms move. Inside the host's bands these are rough, since they rest mostly on the perfect crystal's force constants, and are no sharp lines. A small v is a vacancy.", "structure_in_r²SCAN": {"shape": "One C lies between the sites, with 1 O at 1.28 Å, 1 B at 1.60 Å and 1 Si at 1.99 Å. One B lies 0.58 Å from a 4-fold site of Si, with 2 O at 1.34 Å and 1 C at 1.60 Å. A 2-fold site of O is empty, 1.23 Å from the C and 1.90 Å from the B. Those two atoms are 1.60 Å apart.", "point_group": "C1", "atoms_Å": {"C#1": "0.000 0.000 0.000", "B#2": "0.327 -0.184 1.551", "O#3": "0.334 -1.007 -0.713", "O#4": "1.620 0.005 1.826", "O#5": "-0.637 -0.648 2.357", "Si#6": "-1.023 1.476 -0.863", "O#7": "-1.654 2.459 0.235"}, "largest_force_left_eV/Å": 0.005}, "electrons_in_r²SCAN": {"net_spin_μB": 0, "least_gap_within_one_spin_at_the_k_point_eV": 2.77, "energies_of_other_net_spins_above_it_unrelaxed_eV": {"2 μB": 1.97}}, "top_of_the_host's_phonon_bands_in_r²SCAN": "1226 cm⁻¹, from the force constants of a perfect cell of 144 sites. Those lack the long-range field of the longest longitudinal optical waves, which may lie higher, or in a gap. Without that field a gap among the optical bands can also close, and a mode in it then isn't listed.", "local_modes": [{"r²SCAN_wavenumber_cm⁻¹": 1488, "degeneracy": 1, "lies": "21% above the host's phonon bands", "motion": "It mainly stretches O#3–C#1.", "shares_of_its_kinetic_energy": {"C#1": 0.52, "O#3": 0.38, "B#2": 0.06, "O#4": 0.03}, "moves_for_a_longest_of_1": {"C#1": "-0.23 0.72 0.66", "B#2": "-0.27 -0.01 -0.22", "O#3": "0.21 -0.57 -0.42", "O#4": "0.19 0.00 0.08"}, "changes_of_bonds_with_those_moves": {"B#2–O#4": 0.51, "C#1–B#2": -0.78, "C#1–O#3": 1.73, "C#1–Si#6": -0.4}, "direction_of_C#1's_move": "49° from the c axis", "isotopes_in_r²SCAN": [{"change": "¹⁰B in place of ¹¹B at B#2", "wavenumber_cm⁻¹": 1489, "shift_cm⁻¹": 1.2}, {"change": "¹³C in place of ¹²C at C#1", "wavenumber_cm⁻¹": 1454, "shift_cm⁻¹": -33.4}, {"change": "¹⁸O in place of ¹⁶O at O#3", "wavenumber_cm⁻¹": 1453, "shift_cm⁻¹": -34.4}], "by_method_cm⁻¹": {"r²SCAN": 1488, "HSE06": 1563, "PBEsol": 1481, "RPBE": 1451}, "methods'_range_as_%_of_their_mean": 7.5}, {"r²SCAN_wavenumber_cm⁻¹": 1465, "degeneracy": 1, "lies": "20% above the host's phonon bands", "shares_of_its_kinetic_energy": {"B#2": 0.59, "O#5": 0.17, "O#4": 0.16, "C#1": 0.02}, "moves_for_a_longest_of_1": {"C#1": "0.07 -0.13 -0.12", "B#2": "-0.95 -0.23 0.22", "O#3": "-0.05 0.10 0.07", "O#4": "0.41 0.03 0.13", "O#5": "0.34 0.11 -0.25"}, "changes_of_bonds_with_those_moves": {"B#2–O#4": 1.34, "B#2–O#5": -1.33, "C#1–B#2": 0.13, "C#1–O#3": -0.32}, "direction_of_B#2's_move": "77° from the c axis", "isotopes_in_r²SCAN": [{"change": "¹⁰B in place of ¹¹B at B#2", "wavenumber_cm⁻¹": 1512, "shift_cm⁻¹": 46.5}, {"change": "¹³C in place of ¹²C at C#1", "no_value": "It then mixes with other modes, or no longer counts as local."}], "by_method_cm⁻¹": {"r²SCAN": 1465, "HSE06": 1500, "PBEsol": 1451, "RPBE": 1424}, "methods'_range_as_%_of_their_mean": 5.2}, {"r²SCAN_wavenumber_cm⁻¹": 1308, "degeneracy": 1, "lies": "7% above the host's phonon bands", "shares_of_its_kinetic_energy": {"B#2": 0.38, "O#5": 0.26, "O#4": 0.21, "C#1": 0.05, "O#3": 0.03}, "moves_for_a_longest_of_1": {"C#1": "0.16 -0.30 0.09", "B#2": "-0.23 0.23 -0.95", "O#3": "-0.07 0.19 0.13", "O#4": "0.57 -0.01 0.26", "O#5": "-0.53 -0.16 0.41", "O#7": "-0.02 0.04 0.03"}, "changes_of_bonds_with_those_moves": {"B#2–O#4": 1.0, "B#2–O#5": 1.16, "C#1–B#2": -1.15, "C#1–O#3": -0.47, "C#1–Si#6": 0.34}, "direction_of_B#2's_move": "19° from the c axis", "isotopes_in_r²SCAN": [{"change": "¹⁰B in place of ¹¹B at B#2", "wavenumber_cm⁻¹": 1333, "shift_cm⁻¹": 24.8}, {"change": "¹³C in place of ¹²C at C#1", "wavenumber_cm⁻¹": 1305, "shift_cm⁻¹": -2.7}], "by_method_cm⁻¹": {"r²SCAN": 1308, "HSE06": 1334, "PBEsol": 1292, "RPBE": 1272}, "methods'_range_as_%_of_their_mean": 4.7}, {"r²SCAN_wavenumber_cm⁻¹": 1018, "degeneracy": 1, "lies": "in the gap between the host's phonon bands, from 861 to 1062 cm⁻¹", "motion": "It's shared by C#1 and B#2.", "shares_of_its_kinetic_energy": {"C#1": 0.39, "B#2": 0.18, "O#5": 0.16, "O#4": 0.14}, "moves_for_a_longest_of_1": {"C#1": "-0.41 0.42 -0.81", "B#2": "0.18 -0.23 0.64", "O#3": "0.09 -0.15 -0.01", "O#4": "0.47 0.00 0.19", "O#5": "-0.53 0.00 0.18", "Si#6": "0.05 -0.03 0.09", "O#7": "0.01 -0.04 -0.06"}, "changes_of_bonds_with_those_moves": {"B#2–O#4": 0.22, "B#2–O#5": 0.15, "C#1–B#2": 1.61, "C#1–O#3": 0.14, "C#1–Si#6": -0.96}, "direction_of_C#1's_move": "36° from the c axis", "isotopes_in_r²SCAN": [{"change": "¹⁰B in place of ¹¹B at B#2", "wavenumber_cm⁻¹": 1027, "shift_cm⁻¹": 8.2}, {"change": "¹³C in place of ¹²C at C#1", "wavenumber_cm⁻¹": 1003, "shift_cm⁻¹": -15.0}]}], "light_atoms_in_r²SCAN": [{"atom": "B#2", "neighbours_Å": {"O#4": 1.335, "O#5": 1.339, "C#1": 1.595}, "principal_axes": [{"axis": "-0.96 -0.21 0.16", "force_constant_eV/Å²": 59.7, "own_wavenumber_cm⁻¹": 1215, "quartiles_cm⁻¹": [780, 1470, 1470]}, {"axis": "0.20 -0.19 0.96", "force_constant_eV/Å²": 43.2, "own_wavenumber_cm⁻¹": 1033, "quartiles_cm⁻¹": [710, 1020, 1310]}, {"axis": "-0.17 0.96 0.23", "force_constant_eV/Å²": 15.1, "own_wavenumber_cm⁻¹": 610, "quartiles_cm⁻¹": [500, 660, 710]}]}, {"atom": "C#1", "neighbours_Å": {"O#3": 1.278, "B#2": 1.595, "Si#6": 1.993}, "principal_axes": [{"axis": "-0.23 0.71 0.67", "force_constant_eV/Å²": 58.9, "own_wavenumber_cm⁻¹": 1156, "quartiles_cm⁻¹": [500, 1490, 1490]}, {"axis": "-0.48 0.51 -0.71", "force_constant_eV/Å²": 31.8, "own_wavenumber_cm⁻¹": 850, "quartiles_cm⁻¹": [670, 810, 1020]}, {"axis": "0.84 0.49 -0.23", "force_constant_eV/Å²": 15.2, "own_wavenumber_cm⁻¹": 587, "quartiles_cm⁻¹": [540, 610, 630]}]}], "bonds_by_method_Å": {"mean from B#2 to O#4 and O#5": {"r²SCAN": 1.337, "HSE06": 1.332, "PBEsol": 1.342, "RPBE": 1.349}, "C#1–O#3": {"r²SCAN": 1.278, "HSE06": 1.267, "PBEsol": 1.279, "RPBE": 1.286}}, "host_crystal": {"primitive_cell_Å": ["4.9192 0.0000 0.0000", "-2.4596 4.2602 0.0000", "0.0000 0.0000 5.4160"], "supercell_matrices": {"72 sites": [[-1, -2, -1], [1, 2, -1], [2, 0, -1]]}}, "run_times": ["r²SCAN relaxation, force constants and local modes, in VASP, in the small cell (72 atoms): 3,265 s on 16 vCPUs (AMD EPYC).", "HSE06 relaxation and displacements, in VASP, in the small cell (72 atoms): 5,197 s on 16 vCPUs (AMD EPYC).", "PBEsol relaxation and displacements, in VASP, in the small cell (72 atoms): 610 s on 16 vCPUs (AMD EPYC).", "RPBE relaxation and displacements, in VASP, in the small cell (72 atoms): 812 s on 16 vCPUs (AMD EPYC).", "r²SCAN single point at another spin, in VASP, in the small cell (72 atoms): 129 s on 16 vCPUs (Intel Xeon)."]}